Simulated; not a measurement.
{"property": "local vibrational modes of a defect", "host": "rhombohedral LaAlO₃", "formula": "LaAlO3", "defect": "Si on a site of Al", "symbol": "Si_Al", "charge": "+1", "space_group_of_the_host": "R-3c", "series": ["Local modes of an atom on a site of Al in rhombohedral LaAlO₃", "Local modes of Si_Al in rhombohedral LaAlO₃, by charge", "Local modes of Si_Al(+1) across hosts"], "method": "Every value is calculated by DFT, and not measured, in the plane-wave PAW program VASP 6.6.1, and is in the meta-GGA r²SCAN unless it's under another method's name. The cell has 80 sites, on the lattice of r²SCAN in our DFT code, with one mean-value k-point, a cutoff of 500 eV and the PAW files Al, La_GW, O_GW_new and Si. Its charge has a uniform background, and its forces no correction for that. Each run began with a rough one in PBEsol, from neutral atoms, whose mismatch in charge can set off a BRMIX warning there. The form and spin that it starts from were the lowest at this charge in HSE06, in a search of many sites, shapes and spins in our DFT code, on an earlier build, in which this charge is stable for some Fermi levels. That leaves out states whose carrier spreads into the host's bands. Such a search misses a lower form in about 4% of cases. r²SCAN relaxed that start, and moved the light atom (Si#1) by ±0.02 Å along three axes. The other force constants began as the perfect supercell's in r²SCAN, with guessed springs for new bonds. Those that a local mode needs were then calculated, by further moves along it, until at least 95% of it lay along calculated moves. That analysis is by our own code. To compare methods, the screened hybrid HSE06 and the GGAs PBEsol and RPBE were each set to relax the defect in that cell, and to move one light atom there along its stiffest axis. All keep that one lattice. Each method's own would change its values. There is no dispersion term, spin–orbit coupling, temperature or zero-point expansion of the lattice.", "lab_check": "For modes of heavier atoms, r²SCAN passed a check against 45 measured lines in semiconductors, with none in an oxide. It found no mode for one. Its harmonic values of the rest were 2.0% off on average and 9% at worst, and its changes between defects in one host were 8% off, with the right sign in 269 of the 270 that were over 3%. HSE06 was about 2% off, and PBEsol and RPBE 3 to 4% too low. Over both H and heavier atoms, 45 isotope shifts were 4.6% off. Most of the measured lines were read in abstracts, reviews and tables, and no mode in a gap of the host's bands was among them.", "known_error": "In 95 defects in oxides, nitrides and other crystals with wide gaps, a cell of about twice this size changed local modes by 0.5% on average and 2.6% at most, but for one that relaxed otherwise. A 2×2×2 k-mesh changed those of about 120 defects by 0.2% on average and 3% at most. Harder PAW files at 950 eV changed 115 defects' modes by 0.5% on average and 7% at most. Moving every atom changed three defects' by at most 0.2%. A mode near a band's edge can count as local in one cell and not in another, and one can be missed if it's weakly localised, above all in a gap, or if it lies mostly on a displaced neighbour. Under 1,000 cm⁻¹ HSE06's values, which come from its forces, are now and then rough. ", "definitions": "A local mode here lies outside the perfect crystal's phonon bands (over 1% above their top, or in a gap and 2.5% clear of them), and has at least 30% of its kinetic energy on the light atoms and their neighbours. The defect's other atoms may have modes of their own, which are given apart, and only where they were calculated and lie over 2% above the bands. The point group is that of the atoms within about 3 Å of the defect, to 0.05 Å. Modes that it makes degenerate are given as one, at their mean, since the cell's shape and its k-points can split them, and can lower the point group too. Wavenumbers are harmonic unless they're called anharmonic, and are for each element's commonest isotope. Whether a mode shows in infrared absorption or Raman scattering isn't calculated. A light atom's force constants and own wavenumbers are with every other atom held, along its three principal axes, and aren't lines of a spectrum. Its quartiles are those of the wavenumbers among which its kinetic energy along that axis is shared once all atoms move. Inside the host's bands these are rough, since they rest mostly on the perfect crystal's force constants, and are no sharp lines. A small v is a vacancy.", "structure_in_r²SCAN": {"shape": "One Si lies on a 6-fold site of Al, with 6 O at 1.81 Å.", "point_group": "S6", "atoms_Å": {"Si#1": "0.000 0.000 0.000", "O#2": "-1.200 0.862 -1.049", "O#3": "0.125 1.469 1.054", "O#4": "1.200 -0.862 1.049", "O#5": "-0.125 -1.469 -1.054", "O#6": "-1.357 -0.630 1.025", "O#7": "1.357 0.630 -1.025"}, "largest_force_left_eV/Å": 0.007}, "electrons_in_r²SCAN": {"net_spin_μB": 0, "least_gap_within_one_spin_at_the_k_point_eV": 4.78, "energies_of_other_net_spins_above_it_unrelaxed_eV": {"2 μB": 4.79}}, "top_of_the_host's_phonon_bands_in_r²SCAN": "767 cm⁻¹, from the force constants of a perfect cell of 160 sites. Those lack the long-range field of the longest longitudinal optical waves, which may lie higher, or in a gap. Without that field a gap among the optical bands can also close, and a mode in it then isn't listed.", "local_modes": "In r²SCAN none was found about Si#1, whose motion is shared among the host's own modes, or only weakly localised.", "light_atoms_in_r²SCAN": [{"atom": "Si#1", "neighbours_Å": {"O#4": 1.812, "O#2": 1.812, "O#3": 1.812, "O#5": 1.812, "O#7": 1.814, "O#6": 1.814}, "principal_axes": [{"axis": "0.28 0.03 0.96", "force_constant_eV/Å²": 24.5, "own_wavenumber_cm⁻¹": 488, "quartiles_cm⁻¹": [360, 480, 550]}, {"axis": "-0.30 0.95 0.05", "force_constant_eV/Å²": 24.4, "own_wavenumber_cm⁻¹": 487, "quartiles_cm⁻¹": [360, 480, 550]}, {"axis": "0.91 0.30 -0.27", "force_constant_eV/Å²": 24.2, "own_wavenumber_cm⁻¹": 485, "quartiles_cm⁻¹": [360, 480, 550]}]}], "own_wavenumber_of_Si#1_along_its_stiffest_axis": {"by_method_cm⁻¹": {"r²SCAN": 488, "HSE06": 492, "PBEsol": 479, "RPBE": 479}, "methods'_range_as_%_of_their_mean": 2.7}, "bonds_by_method_Å": {"mean from Si#1 to O#4, O#2, O#3, O#5, O#7 and O#6": {"r²SCAN": 1.813, "HSE06": 1.812, "PBEsol": 1.818, "RPBE": 1.819}}, "host_crystal": {"primitive_cell_Å": ["-2.6844 1.5498 4.3704", "-2.6844 -1.5498 -4.3704", "0.0000 -3.0997 4.3704"], "supercell_matrices": {"80 sites": [[0, 0, 2], [2, 0, 0], [0, 2, 0]]}}, "run_times": ["r²SCAN relaxation, force constants and local modes, in VASP, in the small cell (80 atoms): 1,696 s on 16 vCPUs (AMD EPYC).", "HSE06 relaxation and displacements, in VASP, in the small cell (80 atoms): 1,486 s on 32 vCPUs (AMD EPYC).", "PBEsol relaxation and displacements, in VASP, in the small cell (80 atoms): 705 s on 16 vCPUs (AMD EPYC).", "RPBE relaxation and displacements, in VASP, in the small cell (80 atoms): 763 s on 16 vCPUs (Intel Xeon).", "r²SCAN single point at another spin, in VASP, in the small cell (80 atoms): 566 s on 16 vCPUs (AMD EPYC)."]}